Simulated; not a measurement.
{"reaction": "TaH(CH3)3Cl + H2 → TaH2(CH3)3 + HCl", "what": "Hydrogenolysis in the gas: one H of H2 takes the place of Cl on Ta, and that leaves with the other.", "about": "One reaction of two uncharged molecules in the gas. The first is a precursor for atomic layer or chemical vapour deposition, a fragment of one or the product of its earlier exchanges, and the other a co-reactant, etchant, by-product or radical that it may meet. Such reactions run where doses overlap, and are only analogues of those on a surface. The reaction was listed by rule, so the same pair may react faster in another way, and its molecules may never have been made. Each is taken as a monomer, though some, such as BH3 and many of Al's, dimerise. Formulas show which atoms are joined, and no multiple bonds.", "method": {"program": "PySCF 2.15.1, in Gaussian basis sets with density fitting. Elements beyond Kr have scalar-relativistic core potentials, and lighter ones no relativity.", "search": "The learned potential OrbMol-v2 searched each molecule's shapes, conformers and spins. It sought the path from random guesses with the bonds half made, and by drawing the free molecules together, and followed each saddle down on both sides. Isomers of one complex are taken to interconvert freely.", "structures": "The lowest few forms of each molecule and the lowest path's saddles were relaxed in ωB97X-D3(BJ), in def2-TZVP with def2-SVP on C and H. So were that path's intermediates, and the reactants' complex and the deepest one where the potential binds them by over 34 kJ/mol, in one whole spin. That functional also gave the harmonic vibrations (by finite differences), the dipoles, the Mayer bond orders and the Hirshfeld charges, whose free atoms are spherical, spin-restricted Hartree–Fock ones.", "energies": "Single points on those structures in def2-TZVPD, with no counterpoise correction. ωB97M-V is the main method, and each molecule has the spin that is lowest in it. Open shells are unrestricted, and so is a singlet saddle, pair's complex or molecule with a partly filled d shell, where ωB97X-D3(BJ) finds that lower. Those states were tested for stability only in that functional, from which the others start. The d⁰ molecules of Cr, Ru and Os were tested too, unless a doubt says otherwise, but are taken as open shells only where all four functionals prefer that by 8 kJ/mol or more, since exact exchange favours it. Other singlet molecules are restricted and untested. r²SCAN has no exact exchange, and usually puts barriers too low. Spin–orbit coupling is left out, but for the levels of free O, OH and halogen atoms, which are from separate first-order PBE0 runs in our DFT code.", "CCSD(T)": "On restricted Hartree–Fock orbitals with a frozen core, in def2-TZVPP, plus MP2's change on going to def2-QZVPP. It isn't extrapolated to a complete basis. Transition metals' outer s and p shells, and the d shells of Ga to Br and In to I, are correlated in these valence bases with no counterpoise correction, which overbinds their saddles and complexes (by up to 26 kJ/mol, or 39%, in a few tests in MP2).", "thermal_terms": "Ideal gases at 1 bar, of rigid rotors with unscaled harmonic vibrations, each in one conformer. The entropy of modes under about 100 cm⁻¹ is damped by Grimme's formula. All the methods share these terms.", "rates": "Transition-state theory from the free reactants over each saddle, with Eckart's tunnelling. That is in series with their meeting, as hard spheres 5 Å across, and with the products' parting, by detailed balance with such a meeting (or for a single product, with its falling apart at kT/h). They're forward rates, in the limit of high pressure, with any complex in a steady state. An error of 10 kJ/mol changes one eightfold at 300 °C. The shared entropies' error can be tenfold too, and isn't in the spread."}, "known_errors": ["Against measurements on small molecules, ωB97M-V missed three of our five marks. Its reaction enthalpies are off by 7 kJ/mol on average (8%) in 27 cases with no transition metal, which passed, and by 20 (24%) in 14 with one, which missed. Its 16 rates of abstraction are off threefold on average, which passed. Its 12 other rates are off twentyfold, and their changes between like cases by 106%, which missed. The worst are its only two of transition metals: Ti(NMe2)4 with NH3 is ten million times too slow, for no known reason, and Fe(CO)4 with H2, which changes spin, 20,000 times too fast. Its 20 activation energies are off by 7 kJ/mol (42%), which missed. In that order CCSD(T), which lacks that Ti case, is off by 6%, 16%, elevenfold, eightfold and 21%. Four more cases have no calculated rate. Nearly all the rates are of silanes and germanes, and none is of Mo, W, Ru, Rh or Ir, nor of an exchange between centres, a silylation, an addition to an oxo or a transfer of O.", "In 47 random cases with a rate, most of them small, a separate search from other random starts gave one over ten times higher in 1 (2%), by 300,000 times, and over ten times lower in 2.", "DFT refines only the potential's lowest saddle for a stage, unless that fails. "], "molecules": {"TaH(CH3)3Cl": {"spin": "singlet", "reacting_bonds": ["Ta–Cl 2.30 Å, order 1.09"], "charges_e": ["Ta +0.65"], "dipole_D": 1.07, "symmetry_number": 1}, "H2": {"spin": "singlet", "reacting_bonds": ["H–H 0.76 Å, order 1.00"], "dipole_D": 0.0, "symmetry_number": 2}, "TaH2(CH3)3": {"spin": "singlet", "reacting_bonds": ["Ta–H 1.77 Å, order 0.97"], "charges_e": ["Ta +0.64"], "dipole_D": 2.53, "symmetry_number": 1}, "HCl": {"spin": "singlet", "reacting_bonds": ["H–Cl 1.28 Å, order 0.99"], "dipole_D": 1.26, "symmetry_number": 1}}, "reaction_enthalpy_at_298_K_kJ_mol": {"ωB97M-V": 164.5, "PW6B95-D3(BJ)": 170.4, "PBE0-D3(BJ)": 165.4, "r²SCAN-D4": 175.1, "CCSD(T)": 171.7, "range": "10.6 kJ/mol, 6% of their mean size", "signs": "agree"}, "of_which_zero_point_kJ_mol": -0.6, "reaction_entropy_at_298_K_J_mol_K": 40.9, "ωB97M-V_reaction_free_energy_at_1_bar_kJ_mol": {"100 °C": 149.4, "200 °C": 145.8, "300 °C": 142.3, "400 °C": 139.0}, "paths": [{"whole_spin": "singlet", "tries": 64, "path": "The lowest found. A lower one may exist.", "stages": [{"no_barrier": "On the potential the free products can fall together into the reactants' complex with no barrier. ωB97X-D3(BJ) single points at 21 places on that approach, from +2 to -182 kJ/mol over those molecules in their lowest spins, show none over 4 kJ/mol, though one between two of them wouldn't show, and that functional and basis tend to bind more than ωB97M-V does."}]}], "rates": {"no_saddle": "The methods enter only by the reaction's free energy, so their agreement says nothing of the rate's error.", "°C": [100, 200, 300, 400], "log10_rate_constant_cm3_per_molecule_and_s": {"ωB97M-V": [-30.3, -25.4, -22.3, -20.1], "PW6B95-D3(BJ)": [-31.1, -26.1, -22.8, -20.5], "PBE0-D3(BJ)": [-30.5, -25.6, -22.4, -20.1], "r²SCAN-D4": [-31.8, -26.6, -23.2, -20.9], "CCSD(T)": [-31.3, -26.2, -22.9, -20.6], "range": [1.5, 1.2, 0.9, 0.8]}, "ωB97M-V_log10_chance_per_collision": [-21.5, -16.7, -13.6, -11.4], "ωB97M-V_limited_at_300_°C_by": "the products' parting, so this is only a ceiling, and the need to line up can make the real rate far lower"}, "run_times": ["search over shapes, conformers and spins, with the learned potential OrbMol-v2, 4 runs (2 to 15 atoms): 10 to 34 s each on 4 vCPUs (AMD EPYC, Intel Xeon).", "ωB97X-D3(BJ) relaxations and vibrations, and single points in four functionals, in PySCF, 2 runs (15 atoms): 333 to 374 s each on 8 vCPUs (AMD EPYC, Intel Xeon).", "ωB97X-D3(BJ) relaxations and vibrations, and single points in four functionals, in PySCF, 3 runs (2 to 15 atoms): 8 to 465 s each on 4 vCPUs (AMD EPYC).", "search for a reaction's path, with the learned potential OrbMol-v2 (17 atoms): 498 s on 16 vCPUs (AMD EPYC).", "ωB97X-D3(BJ) single points along a path, in PySCF (17 atoms): 120 s on 8 vCPUs (AMD EPYC).", "CCSD(T) in a triple-zeta basis, and MP2 in that and a quadruple-zeta one, in PySCF, 2 runs (15 atoms): 625 to 1,866 s each on 16 vCPUs (AMD EPYC, Intel Xeon).", "CCSD(T) in a triple-zeta basis, and MP2 in that and a quadruple-zeta one, in PySCF, 2 runs (2 atoms): 4 s each on 4 vCPUs (AMD EPYC).", "search for forms with the ligands in other places, with the learned potential OrbMol-v2 (15 atoms): 47 s on 4 vCPUs (AMD EPYC)."]}